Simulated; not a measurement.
{"material": "P6₃/mmc Co(0001) on F-43m BP(111)B", "family": "metals on semiconductors and insulators", "design": {"substrate": "BP", "film": "Co", "fit": 1}, "method": "One abrupt interface between two stoichiometric slabs in vacuum, at 0 K, with the film strained to the substrate. Indices are on the axes of each space group's standard setting. Each crystal was relaxed beforehand in r²SCAN+rVV10 in VASP. The learned potential PET-MAD ranked its faces and endings, and with D3 chose the arrangement, and but for magnetic metals and some other magnets set the film's thinning and inner displacements and each slab's far face, which DFT holds as they are. r²SCAN+rVV10 in our DFT code (PAW, 480 eV, dipole correction) relaxed up to 6 Å on each side of the interface, and the same atoms of each slab alone, for up to three pairs of endings. The values are those of the pair whose joined cell has the lowest energy in that DFT, once their unlike far faces are allowed for. The joined cells have the same atoms, and what one far face costs more than another is taken from single points of the same method, on slabs as wide as one repeat of the ending, which have those far faces, as the potential relaxed them, under the same top. Band edges are those of the unstrained bulk crystals in HSE06, plus any spin–orbit shift, lined up by the atoms' potentials in each slab's middle, and followed to the interface along any field there.", "check_against_measurements": {"summary": "The barriers were compared with published measurements on 249 pairs, whatever face was measured and with a pair's two barriers related by its measured gap, and were 0.45 eV off for electrons and 0.53 for holes (root mean square), with the largest misses on wide gaps. Their differences between two substrates under one metal beat predicting none, though for electrons only narrowly without the gaps of over 5 eV, but those between two metals on one substrate didn't: they were 0.44 eV off against 0.38, though 70% of those measured at 0.2 eV or more had the right sign. The works were compared with those of 62 pairs, mostly from liquid drops on ceramics or glass and then raised by 28% (the median by which the solid metals' calculated surface energies exceed their liquids' measured surface tensions), and were 0.76 J/m² too high on average, most of all on nitrides, SiC and diamond, and their differences were worse than predicting none (1.04 against 0.54 J/m²). The dipole is unchecked. Where two metals' barriers were calculated to differ by 0.65 eV or more, the measured difference was typically a third of that, so a ranking of metals is the calculation's, and may not hold in real contacts. The 25 electron barriers that were calculated at 0.6 eV or less, with 1.5 eV or more for holes, were 0.5 eV too low on average. About a fifth of the library was added after this comparison: most of its magnets, ordered alloys and semimetals, every crystal of over 24 atoms, and those with Pr, Nd or a noble gas. Eleven electron barriers with those metals, seven of them Cr's, were then 0.77 eV off, or 0.43 without Cr on BN, which was 2.2 eV too low. Three more were stopped unfinished.", "properties": {"electron barrier": {"bar": "missed, with an error in a change of substrate of 0.63 eV, against a bar of 0.40 and 1.31 for predicting no change", "least_change_taken_as_resolved": "0.65 eV"}, "hole barrier": {"bar": "missed, with an error in a change of substrate of 0.80 eV, against a bar of 0.40 and 1.71 for predicting no change", "least_change_taken_as_resolved": "0.8 eV"}}, "failed": {"a barrier's change between two metals on one substrate": "an error of 0.44 eV, against a bar of 0.40 and 0.38 for predicting no change", "work of separation": "an error in a change of 1.04 J/m², against a bar of 0.45 and 0.54 for predicting no change"}}, "known_limit": "Against measurements of liquid metals on crystals with a gap, this method's works of separation did worse than predicting no change. They are those of ideal, clean faces, and can be many times the measured ones, above all on diamond, SiC and nitrides. Our DFT code often warns that a k-mesh, which is shifted off Γ, lacks the crystal's symmetry. For 107 bulk crystals with that warning, the HSE06 gaps were within 0.1 eV of VASP's. Its effect on the slabs is untested.", "warnings": ["Nothing tests how far the two crystals would react in time, or whether this interface could be grown. Other faces, endings or oxygen contents can give very different values."], "caution": "Some of these results are doubtful; see the notes after them.", "substrate": {"formula": "BP", "space_group": "F-43m", "lattice_lengths_A": [4.527, 4.527, 4.527], "face": "(111)B", "cells_in_the_ending": 4, "outer_planes_before_relaxing": "B, P₄ at 2.0 Å, B₄ at 2.6 Å", "on_the_relaxed_bare_face": "each element's outermost atom lies at a depth of 0.0 Å for B and 0.6 Å for P", "hse06_gap_eV": 1.95, "r2scan_rvv10_gap_without_spin_orbit_coupling_eV": 1.38, "spin_orbit_coupling_included": false, "bare_ionisation_energy_eV": 5.72, "bare_electron_affinity_eV": 3.78}, "film": {"formula": "Co", "space_group": "P6_3/mmc", "lattice_lengths_A": [2.466, 2.466, 4.003], "face": "(0001)", "cells_in_the_ending": 1, "outer_planes_before_relaxing": "Co, Co at 2.0 Å", "note": "The lattice lengths are the unstrained crystal's, and the bare levels the strained film's.", "bare_work_function_eV": 5.19}, "fit": "7 cells of Co(0001) on 4 of BP(111)B, with [41-50] along [10-1], in 35.5 Å² and 114 atoms; the film is strained by −1.9% and −1.9% in the plane and +2.1% along its normal", "values": {"electron_barrier_eV": 0.82, "hole_barrier_eV": 1.13, "work_of_separation_J_per_m2": 2.52, "shortest_distance_across_A": 1.96, "interface_dipole_eV": 0.59}, "standard_errors": {}, "definitions": {"electron_barrier_eV": "The substrate's conduction edge less the Fermi level.", "hole_barrier_eV": "The Fermi level less the substrate's valence edge.", "work_of_separation_J_per_m2": "The energy to part the interface into two relaxed slabs, with the film still strained.", "shortest_distance_across_A": "The shortest distance between an atom of the substrate and one of the film.", "interface_dipole_eV": "How far joining raises the film's levels against the substrate's, from where a common vacuum level puts them."}, "search": ["the learned potential PET-MAD, with D3's dispersion, relaxed 32 placings of 2 pairs of endings, and has a work of separation of 3.53 J/m² for this one", "BP(111)B is made neutral by a partly filled outer plane, and ends, before relaxing and in 4 cells of its face, in B, P₄ at 2.0 Å, B₄ at 2.6 Å", "Co ends, before relaxing and in one cell of its face, in Co, Co at 2.0 Å", "the potential has no spin, and was given Ni in place of Co", "in the search, ferromagnetic Co kept its bulk's structure throughout"], "other_endings": ["in the same DFT with BP ending in P₃, B₄ at 0.7 Å, P₄ at 2.6 Å, which ranks 0.12 J/m² behind: electron barrier 1.14 eV, hole barrier 0.81 eV, dipole −0.45 eV and work of separation 2.67 J/m², with a bare ionisation energy of 6.44 eV for BP and Co–P nearest across (its joined cell's furthest atom, of B, moved 0.76 Å; less sure, for a field in a slab and states deep in a bare slab's gap)"], "bonding": "shortest distance across 1.96 Å (Co–B, the film's atom first); contacts within 1.17 times their covalent radii and 0.7 Å of both atoms' shortest: Co–B 8.5 per nm² at 1.96–1.97 Å, Co–P 19.7 per nm² at 2.22–2.51 Å", "structure": {"cell_A": [[6.402, 0.0, 0.0], [-3.201, 5.544, 0.0], [0.0, 0.0, 48.0]], "symbols": "B B B P P P P B B B B P P P P B B B B P P P P B B B B P P P P B B B B P P P P B B B B P P P P B B B B P P P P B B B B P P P P B B B B P P P P B Co Co Co Co Co Co Co Co Co Co Co Co Co Co Co Co Co Co Co Co Co Co Co Co Co Co Co Co Co Co Co Co Co Co Co Co Co Co Co Co Co Co", "substrate_atoms": 72, "positions_from_the_learned_potential_A": [[-1.55, 2.75, 7.24], [0.0, 0.06, 7.24], [1.55, 2.75, 7.24], [1.67, 0.9, 7.42], [-0.0, 3.78, 7.42], [4.74, 0.89, 7.42], [3.2, 3.7, 7.47], [0.0, 3.71, 9.46], [1.61, 0.92, 9.46], [3.2, 3.7, 9.51], [4.8, 0.92, 9.46], [3.2, 1.84, 10.12], [1.6, 4.63, 10.12], [0.0, 1.85, 10.11], [-1.59, 4.62, 10.12], [1.6, 4.62, 12.08], [3.2, 1.85, 12.08], [-1.6, 4.62, 12.08], [0.0, 1.85, 12.08], [-1.6, 2.77, 12.73], [-0.0, 0.0, 12.73], [1.6, 2.77, 12.73], [3.2, 0.0, 12.73], [0.0, 0.0, 14.69], [4.8, 2.77, 14.69], [3.2, 0.0, 14.69], [1.6, 2.77, 14.69], [0.0, 3.7, 15.35], [1.6, 0.92, 15.35], [3.2, 3.7, 15.35], [4.8, 0.92, 15.35], [1.6, 0.92, 17.31], [-0.0, 3.7, 17.31], [4.8, 0.92, 17.31], [3.2, 3.7, 17.31], [1.6, 4.62, 17.96], [3.2, 1.85, 17.96], [-1.6, 4.62, 17.96], [0.0, 1.85, 17.96], [3.2, 1.85, 19.92], [1.6, 4.62, 19.92], [-0.0, 1.85, 19.92], [-1.6, 4.62, 19.92], [0.0, 0.0, 20.57], [4.8, 2.77, 20.57], [3.2, 0.0, 20.57], [1.6, 2.77, 20.57], [-1.6, 2.77, 22.53], [-0.0, 0.0, 22.53], [1.6, 2.77, 22.53], [3.2, 0.0, 22.53], [1.6, 0.92, 23.19], [-0.0, 3.7, 23.19], [4.8, 0.92, 23.19], [3.2, 3.7, 23.19], [-0.01, 3.71, 25.15], [1.61, 0.92, 25.15], [3.2, 3.69, 25.14], [4.79, 0.91, 25.14], [3.21, 1.85, 25.81], [1.6, 4.61, 25.81], [-0.0, 1.85, 25.74], [-1.62, 4.62, 25.81], [1.56, 4.61, 27.77], [3.22, 1.82, 27.77], [-1.6, 4.65, 27.77], [-0.0, 1.84, 27.6], [4.75, 2.84, 28.52], [3.15, 5.47, 28.52], [1.68, 2.77, 28.53], [-0.01, 5.54, 28.44], [-0.01, 1.85, 29.22], [0.91, 2.91, 40.76], [-0.46, 3.17, 38.72], [0.91, 2.91, 36.67], [-0.46, 3.17, 34.63], [0.91, 2.91, 32.59], [-0.46, 3.17, 30.54], [5.03, 2.12, 40.76], [3.66, 2.38, 38.72], [5.03, 2.12, 36.67], [3.66, 2.38, 34.63], [5.03, 2.12, 32.59], [3.66, 2.38, 30.54], [0.45, 0.53, 40.76], [5.48, 0.8, 38.72], [0.45, 0.53, 36.67], [5.48, 0.8, 34.63], [0.45, 0.53, 32.59], [5.48, 0.8, 30.54], [2.74, 1.33, 40.76], [1.37, 1.59, 38.72], [2.74, 1.33, 36.67], [1.37, 1.59, 34.63], [2.74, 1.33, 32.59], [1.37, 1.59, 30.54], [1.37, 5.29, 40.76], [3.2, 0.01, 38.72], [1.37, 5.29, 36.67], [3.2, 0.01, 34.63], [1.37, 5.29, 32.59], [3.2, 0.01, 30.54], [3.2, 3.7, 40.76], [1.83, 3.97, 38.72], [3.2, 3.7, 36.67], [1.83, 3.97, 34.63], [3.2, 3.7, 32.59], [1.83, 3.97, 30.54], [-0.92, 4.49, 40.76], [-2.29, 4.76, 38.72], [-0.92, 4.49, 36.67], [-2.29, 4.76, 34.63], [-0.92, 4.49, 32.59], [-2.29, 4.76, 30.54]], "relaxed_positions_A": [[-1.55, 2.75, 7.24], [0.0, 0.06, 7.24], [1.55, 2.75, 7.24], [1.67, 0.9, 7.42], [-0.0, 3.78, 7.42], [4.74, 0.89, 7.42], [3.2, 3.7, 7.47], [0.0, 3.71, 9.46], [1.61, 0.92, 9.46], [3.2, 3.7, 9.51], [4.8, 0.92, 9.46], [3.2, 1.84, 10.12], [1.6, 4.63, 10.12], [0.0, 1.85, 10.11], [-1.59, 4.62, 10.12], [1.6, 4.62, 12.08], [3.2, 1.85, 12.08], [-1.6, 4.62, 12.08], [0.0, 1.85, 12.08], [-1.6, 2.77, 12.73], [0.0, 0.0, 12.73], [1.6, 2.77, 12.73], [3.2, 0.0, 12.73], [0.0, 0.0, 14.69], [4.8, 2.77, 14.69], [3.2, 0.0, 14.69], [1.6, 2.77, 14.69], [0.0, 3.7, 15.35], [1.6, 0.92, 15.35], [3.2, 3.7, 15.35], [4.8, 0.92, 15.35], [1.6, 0.92, 17.31], [0.0, 3.7, 17.31], [4.8, 0.92, 17.31], [3.2, 3.7, 17.31], [1.6, 4.62, 17.96], [3.2, 1.85, 17.96], [-1.6, 4.62, 17.96], [0.0, 1.85, 17.96], [3.2, 1.85, 19.92], [1.6, 4.62, 19.92], [0.0, 1.85, 19.92], [-1.6, 4.62, 19.92], [0.0, 0.0, 20.57], [4.8, 2.77, 20.57], [3.2, 0.0, 20.57], [1.6, 2.77, 20.57], [-1.6, 2.77, 22.53], [0.0, 0.0, 22.53], [1.6, 2.77, 22.53], [3.2, 0.0, 22.53], [1.6, 0.92, 23.19], [0.0, 3.7, 23.19], [4.8, 0.92, 23.19], [3.2, 3.7, 23.19], [-0.01, 3.71, 25.14], [1.62, 0.93, 25.14], [3.2, 3.7, 25.14], [4.8, 0.91, 25.14], [3.22, 1.85, 25.8], [1.59, 4.6, 25.8], [-0.0, 1.85, 25.73], [-1.61, 4.64, 25.8], [1.54, 4.6, 27.76], [3.25, 1.81, 27.76], [-1.59, 4.68, 27.76], [-0.0, 1.85, 27.6], [4.8, 2.86, 28.48], [3.12, 5.5, 28.48], [1.68, 2.73, 28.48], [-0.0, 5.54, 28.5], [-0.0, 1.85, 29.29], [0.91, 2.91, 40.77], [-0.46, 3.18, 38.73], [0.91, 2.91, 36.69], [-0.46, 3.18, 34.7], [0.89, 2.92, 32.61], [-0.56, 3.18, 30.64], [5.03, 2.12, 40.77], [3.66, 2.38, 38.73], [5.03, 2.12, 36.69], [3.66, 2.39, 34.69], [5.02, 2.09, 32.61], [3.67, 2.38, 30.66], [0.45, 0.54, 40.77], [5.48, 0.8, 38.73], [0.45, 0.54, 36.69], [5.48, 0.8, 34.7], [0.48, 0.54, 32.61], [5.53, 0.71, 30.63], [2.74, 1.33, 40.77], [1.37, 1.59, 38.73], [2.74, 1.33, 36.69], [1.37, 1.59, 34.7], [2.73, 1.33, 32.66], [1.42, 1.67, 30.63], [1.37, 5.29, 40.77], [3.2, 0.01, 38.73], [1.37, 5.29, 36.69], [3.2, 0.01, 34.69], [1.37, 5.29, 32.66], [3.2, 0.01, 30.73], [3.2, 3.7, 40.77], [1.83, 3.97, 38.73], [3.2, 3.7, 36.69], [1.83, 3.96, 34.69], [3.2, 3.7, 32.61], [1.82, 3.96, 30.67], [-0.92, 4.5, 40.77], [-2.29, 4.76, 38.73], [-0.92, 4.5, 36.69], [-2.3, 4.76, 34.69], [-0.92, 4.49, 32.66], [-2.29, 4.77, 30.66]], "largest_force_eV_per_A": 0.04}, "notes_on_the_results": {"warnings": ["Alone, the slab of BP has states deep in its gap, as a face that isn't fully reconstructed does. Its bare levels, the dipole and the work may therefore be far from a real surface's, and so may the line-up where the crystals hardly bond.", "The joined cell has rearranged, moving an atom of B in BP by 2.1 Å, and another search could end elsewhere.", "Alone, the slab of BP has rearranged, moving an atom of B by 2.2 Å. Its bare levels are that slab's, and the work is measured against it.", "The comparison with measurements ranked the pairs of endings by their works of separation less the learned potential's costs of cutting their faces, and wasn't repeated with this ranking."]}, "run_times": ["structure search with the learned potential PET-MAD and D3 (114 atoms): 346 s on 16 vCPUs (AMD EPYC).", "r²SCAN+rVV10 potentials and edges of a bulk crystal in our DFT code (2 atoms): 6 s on 16 vCPUs (Intel Xeon).", "HSE06 band edges of a bulk crystal in our DFT code (2 atoms): 7 s on 16 vCPUs (Intel Xeon).", "r²SCAN+rVV10 relaxation of a slab in our DFT code, 5 runs (42 to 114 atoms): 52 to 3,129 s each on 16 vCPUs (AMD EPYC, Intel Xeon).", "r²SCAN+rVV10 single point of a slab in our DFT code, 4 runs (42 to 114 atoms): 40 to 909 s each on 16 vCPUs (AMD EPYC, Intel Xeon).", "r²SCAN+rVV10 single point of a slab in our DFT code (114 atoms): 508 s on 60 vCPUs (Intel Xeon).", "r²SCAN+rVV10 single point of a slab in our DFT code, with no result as it stopped with an error, 2 runs: 317 to 331 s each on 16 vCPUs (AMD EPYC).", "r²SCAN+rVV10 single points of two or three slabs that differ in their far faces, for the ranking, in our DFT code (72 to 80 atoms): 77 s on 16 vCPUs (Intel Xeon).", "HSE06 band edges of BP, at listed points and over the zone, in our DFT code (2 atoms): 7 s on 16 vCPUs (AMD EPYC)."]}